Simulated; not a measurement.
{"material": "Fm-3m Ir(111) on Fm-3m SrTe(100)", "family": "metals on semiconductors and insulators", "design": {"substrate": "SrTe", "film": "Ir", "fit": 1}, "method": "One abrupt interface between two stoichiometric slabs in vacuum, at 0 K, with the film strained to the substrate. Indices are on the axes of each space group's standard setting. Each crystal was relaxed beforehand in r²SCAN+rVV10 in VASP. The learned potential PET-MAD ranked its faces and endings, and with D3 chose the arrangement, and but for magnetic metals and some other magnets set the film's thinning and inner displacements and each slab's far face, which DFT holds as they are. r²SCAN+rVV10 in our DFT code (PAW, 480 eV, dipole correction) relaxed up to 6 Å on each side of the interface, and the same atoms of each slab alone, for up to three pairs of endings. The values are those of the pair with the highest work of separation less the cost of its two cuts, which is the potential's less what the bare slabs gain in DFT. Band edges are those of the unstrained bulk crystals in HSE06, plus any spin–orbit shift from r²SCAN in VASP, lined up by the atoms' potentials in each slab's middle, and followed to the interface along any field there.", "check_against_measurements": {"summary": "The barriers were compared with published measurements on 249 pairs, whatever face was measured and with a pair's two barriers related by its measured gap, and were 0.45 eV off for electrons and 0.53 for holes (root mean square), with the largest misses on wide gaps. Their differences between two substrates under one metal beat predicting none, though for electrons only narrowly without the gaps of over 5 eV, but those between two metals on one substrate didn't: they were 0.44 eV off against 0.38, though 70% of those measured at 0.2 eV or more had the right sign. The works were compared with those of 62 pairs, mostly from liquid drops on ceramics or glass and then raised by 28% (the median by which the solid metals' calculated surface energies exceed their liquids' measured surface tensions), and were 0.76 J/m² too high on average, most of all on nitrides, SiC and diamond, and their differences were worse than predicting none (1.04 against 0.54 J/m²). The dipole is unchecked. Where two metals' barriers were calculated to differ by 0.65 eV or more, the measured difference was typically a third of that, so a ranking of metals is the calculation's, and may not hold in real contacts. The 25 electron barriers that were calculated at 0.6 eV or less, with 1.5 eV or more for holes, were 0.5 eV too low on average. About a fifth of the library was added after this comparison: most of its magnets, ordered alloys and semimetals, every crystal of over 24 atoms, and those with Pr, Nd or a noble gas. Eleven electron barriers with those metals, seven of them Cr's, were then 0.77 eV off, or 0.43 without Cr on BN, which was 2.2 eV too low. Three more were stopped unfinished.", "properties": {"electron barrier": {"bar": "missed, with an error in a change of substrate of 0.63 eV, against a bar of 0.40 and 1.31 for predicting no change", "least_change_taken_as_resolved": "0.65 eV"}, "hole barrier": {"bar": "missed, with an error in a change of substrate of 0.80 eV, against a bar of 0.40 and 1.71 for predicting no change", "least_change_taken_as_resolved": "0.8 eV"}}, "failed": {"a barrier's change between two metals on one substrate": "an error of 0.44 eV, against a bar of 0.40 and 0.38 for predicting no change", "work of separation": "an error in a change of 1.04 J/m², against a bar of 0.45 and 0.54 for predicting no change"}}, "known_limit": "Against measurements of liquid metals on crystals with a gap, this method's works of separation did worse than predicting no change. They are those of ideal, clean faces, and can be many times the measured ones, above all on diamond, SiC and nitrides. Our DFT code often warns that a k-mesh, which is shifted off Γ, lacks the crystal's symmetry. For 107 bulk crystals with that warning, the HSE06 gaps were within 0.1 eV of VASP's. Its effect on the slabs is untested.", "warnings": ["Nothing tests how far the two crystals would react in time, or whether this interface could be grown. Other faces, endings or oxygen contents can give very different values."], "substrate": {"formula": "SrTe", "space_group": "Fm-3m", "lattice_lengths_A": [6.679, 6.679, 6.679], "face": "(100)", "cells_in_the_ending": 1, "outer_planes_before_relaxing": "SrTe, SrTe at 3.3 Å", "on_the_relaxed_bare_face": "each element's outermost atom lies at a depth of 0.0 Å for Te and 0.1 Å for Sr", "hse06_gap_eV": 2.2, "r2scan_rvv10_gap_without_spin_orbit_coupling_eV": 2.1, "spin_orbit_coupling_included": true, "bare_ionisation_energy_eV": 4.61, "bare_electron_affinity_eV": 2.42}, "film": {"formula": "Ir", "space_group": "Fm-3m", "lattice_lengths_A": [3.833, 3.833, 3.833], "face": "(111)", "cells_in_the_ending": 1, "outer_planes_before_relaxing": "Ir, Ir at 2.2 Å", "note": "The lattice lengths are the unstrained crystal's, and the bare levels the strained film's.", "bare_work_function_eV": 5.63}, "fit": "14 cells of Ir(111) on 4 of SrTe(100), with [1-21] along [011], in 89.2 Å² and 132 atoms; the film is strained by +0.6% and −0.4% in the plane and +0.1% along its normal", "values": {"electron_barrier_eV": 0.66, "hole_barrier_eV": 1.53, "work_of_separation_J_per_m2": 1.46, "shortest_distance_across_A": 2.74, "interface_dipole_eV": 2.55}, "standard_errors": {}, "definitions": {"electron_barrier_eV": "The substrate's conduction edge less the Fermi level.", "hole_barrier_eV": "The Fermi level less the substrate's valence edge.", "work_of_separation_J_per_m2": "The energy to part the interface into two relaxed slabs, with the film still strained.", "shortest_distance_across_A": "The shortest distance between an atom of the substrate and one of the film.", "interface_dipole_eV": "How far joining raises the film's levels against the substrate's, from where a common vacuum level puts them."}, "search": ["the learned potential PET-MAD, with D3's dispersion, relaxed 32 placings, and has a work of separation of 1.50 J/m² for this one", "SrTe ends, before relaxing and in one cell of its face, in SrTe, SrTe at 3.3 Å"], "other_endings": [], "bonding": "shortest distance across 2.74 Å (Ir–Te, the film's atom first); contacts within 1.17 times their covalent radii and 0.7 Å of both atoms' shortest: Ir–Te 11.2 per nm² at 2.74–3.19 Å, Ir–Sr 13.4 per nm² at 3.01–3.39 Å", "structure": {"cell_A": [[4.723, 0.0, 0.0], [0.0, 18.892, 0.0], [0.0, 0.0, 44.8]], "symbols": "Sr Te Sr Te Sr Te Sr Te Sr Te Sr Te Sr Te Sr Te Sr Te Sr Te Sr Te Sr Te Sr Te Sr Te Sr Te Sr Te Sr Te Sr Te Sr Te Sr Te Sr Te Sr Te Sr Te Sr Te Ir Ir Ir Ir Ir Ir Ir Ir Ir Ir Ir Ir Ir Ir Ir Ir Ir Ir Ir Ir Ir Ir Ir Ir Ir Ir Ir Ir Ir Ir Ir Ir Ir Ir Ir Ir Ir Ir Ir Ir Ir Ir Ir Ir Ir Ir Ir Ir Ir Ir Ir Ir Ir Ir Ir Ir Ir Ir Ir Ir Ir Ir Ir Ir Ir Ir Ir Ir Ir Ir Ir Ir Ir Ir Ir Ir Ir Ir Ir Ir Ir Ir Ir Ir", "substrate_atoms": 48, "positions_from_the_learned_potential_A": [[2.37, 2.36, 7.35], [0.0, 0.0, 7.23], [0.01, 0.0, 10.57], [2.36, 2.37, 10.61], [2.36, 2.36, 13.92], [0.0, 0.0, 13.92], [0.0, 0.0, 17.26], [2.36, 2.36, 17.26], [2.38, 2.36, 20.59], [0.01, 18.89, 20.57], [0.04, 18.89, 23.87], [2.4, 2.37, 24.01], [2.37, 7.09, 7.35], [0.0, 4.73, 7.23], [0.01, 4.73, 10.57], [2.36, 7.09, 10.61], [2.36, 7.08, 13.92], [0.0, 4.72, 13.92], [0.0, 4.72, 17.26], [2.36, 7.08, 17.26], [2.35, 7.09, 20.59], [0.01, 4.72, 20.57], [0.04, 4.72, 23.87], [2.37, 7.1, 24.04], [2.37, 11.81, 7.35], [0.0, 9.45, 7.23], [0.01, 9.45, 10.57], [2.36, 11.81, 10.61], [2.36, 11.81, 13.92], [0.0, 9.45, 13.92], [4.72, 9.45, 17.26], [2.36, 11.81, 17.26], [2.32, 11.8, 20.57], [4.69, 9.43, 20.56], [4.7, 9.5, 23.87], [2.3, 11.81, 23.87], [2.37, 16.53, 7.35], [0.0, 14.17, 7.23], [0.01, 14.17, 10.57], [2.36, 16.53, 10.61], [2.36, 16.53, 13.92], [0.0, 14.17, 13.92], [0.0, 14.17, 17.26], [2.36, 16.53, 17.26], [2.35, 16.53, 20.59], [4.69, 14.18, 20.56], [4.7, 14.12, 23.87], [2.38, 16.51, 24.04], [4.42, 6.39, 37.57], [0.49, 5.04, 35.41], [3.64, 5.05, 33.21], [4.44, 6.39, 30.96], [0.54, 5.05, 28.73], [3.65, 5.05, 26.67], [4.42, 9.09, 37.57], [0.49, 7.74, 35.41], [3.64, 7.74, 33.21], [4.44, 9.09, 30.97], [0.48, 7.73, 28.75], [3.66, 7.75, 26.56], [2.06, 7.74, 37.57], [2.85, 6.39, 35.41], [1.28, 6.39, 33.21], [2.07, 7.74, 30.98], [2.86, 6.4, 28.82], [1.31, 6.39, 26.5], [4.42, 11.79, 37.57], [0.49, 10.44, 35.41], [3.64, 10.44, 33.21], [4.44, 11.79, 30.96], [0.52, 10.45, 28.76], [3.66, 10.45, 26.65], [2.06, 10.44, 37.57], [2.85, 9.09, 35.41], [1.28, 9.09, 33.21], [2.07, 10.44, 30.97], [2.89, 9.08, 28.81], [1.31, 9.11, 26.65], [4.42, 14.49, 37.57], [0.49, 13.14, 35.41], [3.64, 13.14, 33.21], [4.44, 14.49, 30.97], [0.52, 13.12, 28.75], [3.66, 13.13, 26.65], [2.06, 13.14, 37.57], [2.85, 11.79, 35.41], [1.28, 11.79, 33.21], [2.07, 13.14, 30.97], [2.85, 11.79, 28.83], [1.31, 11.79, 26.43], [4.42, 17.19, 37.57], [0.49, 15.84, 35.41], [3.64, 15.84, 33.21], [4.44, 17.19, 30.96], [0.48, 15.85, 28.75], [3.66, 15.83, 26.56], [2.06, 15.84, 37.57], [2.85, 14.49, 35.41], [1.28, 14.49, 33.21], [2.07, 15.84, 30.97], [2.89, 14.49, 28.81], [1.31, 14.47, 26.65], [4.42, 0.99, 37.57], [0.49, 18.54, 35.41], [3.64, 18.54, 33.21], [4.44, 1.0, 30.97], [0.54, 18.53, 28.73], [3.65, 18.54, 26.67], [2.06, 18.54, 37.57], [2.85, 17.19, 35.41], [1.28, 17.19, 33.21], [2.07, 18.54, 30.97], [2.86, 17.18, 28.82], [1.31, 17.19, 26.51], [4.42, 3.69, 37.57], [0.49, 2.35, 35.41], [3.64, 2.35, 33.21], [4.44, 3.69, 30.97], [0.47, 2.34, 28.76], [3.67, 2.34, 26.53], [2.06, 2.34, 37.57], [2.85, 1.0, 35.41], [1.28, 1.0, 33.21], [2.07, 2.35, 30.98], [2.87, 1.0, 28.81], [1.31, 0.98, 26.61], [2.06, 5.04, 37.57], [2.85, 3.69, 35.41], [1.28, 3.7, 33.21], [2.07, 5.04, 30.97], [2.87, 3.68, 28.81], [1.31, 3.7, 26.6]], "relaxed_positions_A": [[2.37, 2.36, 7.35], [0.0, 0.0, 7.23], [0.01, 0.0, 10.57], [2.36, 2.37, 10.61], [2.36, 2.36, 13.92], [0.0, 0.0, 13.92], [0.0, 0.0, 17.26], [2.36, 2.36, 17.26], [2.38, 2.36, 20.62], [0.01, 18.9, 20.57], [0.02, 18.89, 23.87], [2.35, 2.37, 24.09], [2.37, 7.09, 7.35], [0.0, 4.73, 7.23], [0.01, 4.73, 10.57], [2.36, 7.09, 10.61], [2.36, 7.08, 13.92], [0.0, 4.72, 13.92], [0.0, 4.72, 17.26], [2.36, 7.08, 17.26], [2.37, 7.09, 20.61], [0.01, 4.72, 20.57], [0.02, 4.74, 23.86], [2.41, 7.1, 24.05], [2.37, 11.81, 7.35], [0.0, 9.45, 7.23], [0.01, 9.45, 10.57], [2.36, 11.81, 10.61], [2.36, 11.81, 13.92], [0.0, 9.45, 13.92], [4.72, 9.45, 17.26], [2.36, 11.81, 17.26], [2.35, 11.81, 20.6], [4.72, 9.44, 20.56], [4.77, 9.48, 23.85], [2.43, 11.81, 23.99], [2.37, 16.53, 7.35], [0.0, 14.17, 7.23], [0.01, 14.17, 10.57], [2.36, 16.53, 10.61], [2.36, 16.53, 13.92], [0.0, 14.17, 13.92], [0.0, 14.17, 17.26], [2.36, 16.53, 17.26], [2.36, 16.53, 20.61], [4.72, 14.18, 20.56], [4.78, 14.15, 23.85], [2.41, 16.52, 24.05], [4.42, 6.39, 37.54], [0.49, 5.04, 35.38], [3.64, 5.04, 33.18], [4.44, 6.39, 30.95], [0.52, 5.04, 28.72], [3.64, 5.05, 26.65], [4.42, 9.09, 37.54], [0.49, 7.74, 35.38], [3.64, 7.74, 33.18], [4.43, 9.09, 30.96], [0.48, 7.73, 28.73], [3.65, 7.75, 26.53], [2.05, 7.74, 37.54], [2.85, 6.39, 35.38], [1.28, 6.39, 33.18], [2.07, 7.74, 30.97], [2.85, 6.4, 28.79], [1.3, 6.39, 26.51], [4.42, 11.79, 37.54], [0.49, 10.44, 35.38], [3.64, 10.44, 33.18], [4.43, 11.79, 30.96], [0.49, 10.45, 28.74], [3.62, 10.44, 26.61], [2.05, 10.44, 37.54], [2.85, 9.09, 35.38], [1.28, 9.09, 33.18], [2.07, 10.44, 30.96], [2.87, 9.09, 28.78], [1.29, 9.1, 26.63], [4.42, 14.49, 37.54], [0.49, 13.14, 35.38], [3.64, 13.14, 33.18], [4.43, 14.49, 30.96], [0.49, 13.13, 28.74], [3.62, 13.14, 26.6], [2.05, 13.14, 37.54], [2.85, 11.79, 35.38], [1.28, 11.79, 33.18], [2.07, 13.14, 30.96], [2.84, 11.79, 28.8], [1.28, 11.79, 26.48], [4.42, 17.19, 37.54], [0.49, 15.84, 35.38], [3.64, 15.84, 33.18], [4.44, 17.19, 30.95], [0.48, 15.85, 28.73], [3.64, 15.83, 26.53], [2.05, 15.84, 37.54], [2.85, 14.49, 35.38], [1.28, 14.49, 33.18], [2.07, 15.84, 30.96], [2.87, 14.49, 28.78], [1.28, 14.48, 26.63], [4.42, 0.99, 37.54], [0.49, 18.54, 35.38], [3.64, 18.54, 33.18], [4.44, 1.0, 30.96], [0.52, 18.54, 28.72], [3.64, 18.54, 26.65], [2.05, 18.53, 37.54], [2.85, 17.19, 35.38], [1.28, 17.19, 33.18], [2.07, 18.54, 30.96], [2.85, 17.18, 28.79], [1.3, 17.19, 26.51], [4.42, 3.69, 37.54], [0.49, 2.34, 35.38], [3.64, 2.35, 33.18], [4.44, 3.69, 30.96], [0.48, 2.35, 28.74], [3.68, 2.34, 26.54], [2.05, 2.34, 37.54], [2.85, 0.99, 35.38], [1.28, 1.0, 33.18], [2.07, 2.34, 30.97], [2.87, 1.0, 28.79], [1.31, 0.99, 26.58], [2.05, 5.04, 37.54], [2.85, 3.69, 35.38], [1.28, 3.69, 33.18], [2.07, 5.05, 30.96], [2.87, 3.69, 28.79], [1.31, 3.7, 26.57]], "largest_force_eV_per_A": 0.059}, "run_times": ["structure search with the learned potential PET-MAD and D3 (132 atoms): 192 s on 16 vCPUs (AMD EPYC).", "r²SCAN+rVV10 potentials and edges of a bulk crystal in our DFT code (2 atoms): 7 s on 16 vCPUs (AMD EPYC).", "HSE06 band edges of a bulk crystal in our DFT code (2 atoms): 7 s on 16 vCPUs (AMD EPYC).", "r²SCAN+rVV10 relaxation of a slab in our DFT code, 3 runs (48 to 132 atoms): 72 to 897 s each on 16 vCPUs (Intel Xeon).", "r²SCAN+rVV10 single point of a slab in our DFT code (132 atoms): 207 s on 60 vCPUs (AMD EPYC).", "r²SCAN+rVV10 single point of a slab in our DFT code, 2 runs (48 to 84 atoms): 62 to 100 s each on 16 vCPUs (AMD EPYC, Intel Xeon)."]}